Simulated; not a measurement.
{"series": "Wet etching by water, helped by ethylenediamine, with 3 further water molecules: SiF₃ bound to N", "what_changes": "the group that leaves", "about": "These values are gathered from the members' own records, and the series may have further members that aren't given here. A pair of members is compared in the methods that have both. The methods disagree on it if two put it in opposite orders, each by more than any stated margin, and it's otherwise too close to tell if one is within that margin. Signs are counted likewise. A percentage is null where the mean size is within the margin. Agreement between methods doesn't show that they're right.", "quantities": [{"quantity": "the free-energy barrier at 25 °C, in kJ/mol, as the largest rise from the separate reactants, their complex or an intermediate", "methods_and_checks": ["Each cluster is a free molecule, whose name gives the bond that breaks after a dash, or as atoms 1 and 2 of its SMILES, and one step's rate isn't a film's etch rate. The functionals' values are def2-TZVPD single points by PySCF 2.15.1, in SMD water unless another continuum is named, on B3LYP-D4's structures, which a learned potential proposed, and with B3LYP-D4's vibrations. Any CCSD(T) is Psi4 1.11's DLPNO, with MP2's correction to the basis limit and ωB97M-V's solvation. The separate reactants are the cluster alone, and the etchant with its waters, each at 1 mol/L but for water, which is pure. Every method's barrier is along the path whose top is the lowest found by ωB97M-V, though it may start from a minimum beside that path, and every method's highest free energy is on that same path, which needn't be the lowest by the other methods. These calculations missed their check against measurements. ωB97M-V's barriers are 13 kJ/mol (17%) off on average for molecules in water, and order 49 of 53 clearly different pairs rightly, but its differences are about as far off as the measured ones are large. Against films' etch rates it's 27 kJ/mol (30%) off for Si, Ge and their compounds, and 44 (54%) too low for metals' oxides. It orders only 24 of 35 clear pairs of films rightly, and wrongly makes nitride faster than silica in dilute HF, and Ge slower than Si in H₂O₂.", "Water's own path also runs in such a bath, so a barrier above water's doesn't mean that this etchant slows the step."], "members": [{"member": "SiF₃–NHSiH₃", "note": "Associative. Its record lists a doubt.", "ωB97M-V": 49.2, "PBE0-D3(BJ)": 40.3, "r²SCAN-D4": 41.3, "LC-ωPBE-D3(BJ)": 47.0, "ωB97M-V in C-PCM": 43.0}, {"member": "SiF₃–N(SiH₃)₂", "note": "Associative.", "ωB97M-V": 46.9, "PBE0-D3(BJ)": 43.7, "r²SCAN-D4": 39.7, "LC-ωPBE-D3(BJ)": 40.4, "ωB97M-V in C-PCM": 48.1}], "agreement": {"margin": 4.0, "all methods": {"on_each_member's_sign": {"agree": 2, "disagree": 0}, "on_each_pair's_order": {"agree": 0, "disagree": 1}}, "PBE0-D3(BJ) against ωB97M-V": {"on_each_member's_sign": {"agree": 2, "disagree": 0}, "on_each_pair's_order": {"agree": 0, "disagree": 0, "too_close_to_tell": 1}, "mean_difference": -6.05, "mean_absolute_difference_as_percent_of_the_mean_size": 12.6, "mean_absolute_difference_in_changes_between_members_as_percent_of_their_mean_size": null}, "r²SCAN-D4 against ωB97M-V": {"on_each_member's_sign": {"agree": 2, "disagree": 0}, "on_each_pair's_order": {"agree": 0, "disagree": 0, "too_close_to_tell": 1}, "mean_difference": -7.55, "mean_absolute_difference_as_percent_of_the_mean_size": 15.7, "mean_absolute_difference_in_changes_between_members_as_percent_of_their_mean_size": null}, "LC-ωPBE-D3(BJ) against ωB97M-V": {"on_each_member's_sign": {"agree": 2, "disagree": 0}, "on_each_pair's_order": {"agree": 0, "disagree": 0, "too_close_to_tell": 1}, "mean_difference": -4.35, "mean_absolute_difference_as_percent_of_the_mean_size": 9.1, "mean_absolute_difference_in_changes_between_members_as_percent_of_their_mean_size": null}, "ωB97M-V in C-PCM against ωB97M-V": {"on_each_member's_sign": {"agree": 2, "disagree": 0}, "on_each_pair's_order": {"agree": 0, "disagree": 0, "too_close_to_tell": 1}, "mean_difference": -2.5, "mean_absolute_difference_as_percent_of_the_mean_size": 7.7, "mean_absolute_difference_in_changes_between_members_as_percent_of_their_mean_size": null}}}, {"quantity": "the path's highest free energy above the separate reactants at 25 °C, in kJ/mol", "methods_and_checks": ["Each cluster is a free molecule, whose name gives the bond that breaks after a dash, or as atoms 1 and 2 of its SMILES, and one step's rate isn't a film's etch rate. The functionals' values are def2-TZVPD single points by PySCF 2.15.1, in SMD water unless another continuum is named, on B3LYP-D4's structures, which a learned potential proposed, and with B3LYP-D4's vibrations. Any CCSD(T) is Psi4 1.11's DLPNO, with MP2's correction to the basis limit and ωB97M-V's solvation. The separate reactants are the cluster alone, and the etchant with its waters, each at 1 mol/L but for water, which is pure. Every method's barrier is along the path whose top is the lowest found by ωB97M-V, though it may start from a minimum beside that path, and every method's highest free energy is on that same path, which needn't be the lowest by the other methods. These calculations missed their check against measurements. ωB97M-V's barriers are 13 kJ/mol (17%) off on average for molecules in water, and order 49 of 53 clearly different pairs rightly, but its differences are about as far off as the measured ones are large. Against films' etch rates it's 27 kJ/mol (30%) off for Si, Ge and their compounds, and 44 (54%) too low for metals' oxides. It orders only 24 of 35 clear pairs of films rightly, and wrongly makes nitride faster than silica in dilute HF, and Ge slower than Si in H₂O₂.", "Water's own path also runs in such a bath, so a barrier above water's doesn't mean that this etchant slows the step."], "members": [{"member": "SiF₃–NHSiH₃", "ωB97M-V": 22.8, "PBE0-D3(BJ)": 21.6, "r²SCAN-D4": 19.9, "LC-ωPBE-D3(BJ)": 22.5, "ωB97M-V in C-PCM": 24.1}, {"member": "SiF₃–N(SiH₃)₂", "ωB97M-V": 27.0, "PBE0-D3(BJ)": 31.6, "r²SCAN-D4": 26.8, "LC-ωPBE-D3(BJ)": 30.4, "ωB97M-V in C-PCM": 29.6}], "agreement": {"margin": 4.0, "all methods": {"on_each_member's_sign": {"agree": 2, "disagree": 0}, "on_each_pair's_order": {"agree": 1, "disagree": 0}}, "PBE0-D3(BJ) against ωB97M-V": {"on_each_member's_sign": {"agree": 2, "disagree": 0}, "on_each_pair's_order": {"agree": 1, "disagree": 0}, "mean_difference": 1.7, "mean_absolute_difference_as_percent_of_the_mean_size": 11.6, "mean_absolute_difference_in_changes_between_members_as_percent_of_their_mean_size": 138.1}, "r²SCAN-D4 against ωB97M-V": {"on_each_member's_sign": {"agree": 2, "disagree": 0}, "on_each_pair's_order": {"agree": 1, "disagree": 0}, "mean_difference": -1.55, "mean_absolute_difference_as_percent_of_the_mean_size": 6.2, "mean_absolute_difference_in_changes_between_members_as_percent_of_their_mean_size": 64.3}, "LC-ωPBE-D3(BJ) against ωB97M-V": {"on_each_member's_sign": {"agree": 2, "disagree": 0}, "on_each_pair's_order": {"agree": 1, "disagree": 0}, "mean_difference": 1.55, "mean_absolute_difference_as_percent_of_the_mean_size": 7.4, "mean_absolute_difference_in_changes_between_members_as_percent_of_their_mean_size": 88.1}, "ωB97M-V in C-PCM against ωB97M-V": {"on_each_member's_sign": {"agree": 2, "disagree": 0}, "on_each_pair's_order": {"agree": 1, "disagree": 0}, "mean_difference": 1.95, "mean_absolute_difference_as_percent_of_the_mean_size": 7.8, "mean_absolute_difference_in_changes_between_members_as_percent_of_their_mean_size": 31.0}}}]}